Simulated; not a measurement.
{"subject": "Segregation of Cu to the Σ9 (114)[1-10] symmetric tilt boundary of Ir (fcc)", "series": ["Guests at the Σ9 (114)[1-10] symmetric tilt boundary of Ir (fcc), in which the guest changes", "Cu at the grain boundaries of Ir (fcc), in which the boundary changes", "Cu at the Σ9 (114)[1-10] symmetric tilt boundary of fcc metals, in which the host changes"], "method": "Plane-wave PAW r²SCAN, at a cutoff of 570 eV, with no spin–orbit coupling, zero-point energy or entropy. The periodic cell has 200 sites and one guest for every 1.25 nm² of the boundary, 10.9 Å from its images. Its size is fixed, and its second boundary, whose atoms are held, is 11.6 Å away. The learned potential PET-MAD proposed forms at the boundary from 31 starts. r²SCAN relaxed 7 of those forms, mostly the likeliest to be lowest. The perfect crystal, in a cell of 108 sites, was searched likewise. The starts had the guest both on sites and in holes, and an atom that it replaces goes to the perfect crystal. A guest beside a vacancy wasn't tried, and a large one may lie lower there. Relaxations ran to 0.015 eV/Å, looser than the program's default, on 4 k-points with a Gaussian smearing of 0.25 eV. Each energy is a single point on 21 k-points, at a smearing of 0.15 eV, with a search for lower electronic states, extrapolated to no smearing. In those the program solves a few k-points and interpolates to the rest, which isn't its default, and the search's trials take a coarser mesh. The other cells' meshes are about as dense. The other methods are such single points on r²SCAN's lowest structures, scaled to their own volume of Ir: PBEsol (360 eV, lengths × 0.9959) and RPBE (360 eV, lengths × 1.011). Neighbours are an element's atoms up to 1.25 times as far as its nearest. A segregation energy is a form's energy less that of the guest's lowest form in the perfect crystal, so a negative one means that the boundary binds it. Whether the guest would dissolve or precipitate isn't tested.", "known_errors": "In our tests on 14 cases in metals, twice the area moved the lowest segregation energy by 0.04 eV on average (6% of the mean size, and at most 0.20 eV), and the change in the work of separation by 0.05 eV on average (5% of the mean size, and at most 0.39 eV). Harder searches on other potentials found a form over 0.05 eV lower, in the bulk or at the boundary, in none of 40 random cases, and on the faces in 1 of 40.", "lab_check": "This sort missed its lab check, of segregation energies in metals. Differences between guests' enthalpies in one metal were off by 0.43 eV, or 139% of their measured size. The median of three of our higher-energy boundaries stood for a polycrystal. Ours is the lowest site's energy at 0 K, while a measurement is made hot, and averages over many sites.", "clean_boundary": {"method": "r²SCAN", "crystal": "fcc", "sigma": 9, "disorientation_deg": 38.94, "energy_J_m2": 1.63, "excess_volume_A": 0.31, "work_of_separation_J_m2": 4.76, "roomiest_hole_radius_A": 2.07, "roomiest_hole_radius_in_the_bulk_A": 1.92, "repeat_in_coincidence_cells": 1, "found_by": "A search of 18,417 trials on interatomic potentials, ranked by the learned PET-MAD, varied the grains' slide, the boundary's number of atoms and its repeat, at the crystal's composition. r²SCAN relaxed the lowest candidates, and this is the lowest of those that ended soundly, or the simplest that ties with it. Another form lies within 3% of its energy."}, "in_the_perfect_crystal": [{"form": "in place of Ir", "r²SCAN": {"site_without_the_guest": {"neighbours": "12 Ir at a mean 2.72 Å", "Voronoi_volume_A3": 14.2}, "guest_to_neighbours_A": {"Ir": [2.71, 2.71, 2.71, 2.71, 2.71, 2.72, 2.72, 2.72, 2.72, 2.72, 2.72, 2.72]}, "guest_Voronoi_volume_A3": 14.2, "largest_move_of_the_host_A": 0.02, "guest_Bader_charge_e": 0.39}}], "at_the_boundary": [{"form": "in place of Ir, 0.5 Å from the plane", "such_places_per_nm2": 3.19, "r²SCAN": {"site_without_the_guest": {"neighbours": "11 Ir at a mean 2.72 Å", "Voronoi_volume_A3": 15.0}, "guest_to_neighbours_A": {"Ir": [2.57, 2.57, 2.57, 2.57, 2.71, 2.71, 2.76, 2.76, 2.88, 2.88, 2.94]}, "guest_Voronoi_volume_A3": 14.9, "largest_move_of_the_host_A": 0.05, "guest_Bader_charge_e": 0.36, "segregation_energy_eV": -0.46}}, {"form": "in place of Ir, 2.7 Å from the plane", "such_places_per_nm2": 3.19, "r²SCAN": {"site_without_the_guest": {"neighbours": "11 Ir at a mean 2.67 Å", "Voronoi_volume_A3": 14.2}, "guest_to_neighbours_A": {"Ir": [2.58, 2.58, 2.6, 2.62, 2.62, 2.69, 2.7, 2.7, 2.74, 2.74, 2.81]}, "guest_Voronoi_volume_A3": 14.1, "largest_move_of_the_host_A": 0.05, "guest_Bader_charge_e": 0.35, "segregation_energy_eV": -0.42}}, {"form": "in place of Ir, 3.0 Å from the plane", "such_places_per_nm2": 3.19, "r²SCAN": {"site_without_the_guest": {"neighbours": "11 Ir at a mean 2.68 Å", "Voronoi_volume_A3": 14.2}, "guest_to_neighbours_A": {"Ir": [2.54, 2.6, 2.6, 2.65, 2.65, 2.66, 2.66, 2.74, 2.74, 2.75, 2.85]}, "guest_Voronoi_volume_A3": 14.1, "largest_move_of_the_host_A": 0.05, "guest_Bader_charge_e": 0.36, "segregation_energy_eV": -0.35}}, {"form": "in place of Ir, 1.6 Å from the plane", "such_places_per_nm2": 3.19, "r²SCAN": {"site_without_the_guest": {"neighbours": "11 Ir at a mean 2.68 Å", "Voronoi_volume_A3": 14.3}, "guest_to_neighbours_A": {"Ir": [2.57, 2.57, 2.62, 2.62, 2.67, 2.67, 2.73, 2.75, 2.75, 2.77, 2.77]}, "guest_Voronoi_volume_A3": 14.2, "largest_move_of_the_host_A": 0.04, "guest_Bader_charge_e": 0.33, "segregation_energy_eV": -0.3}}, {"form": "in place of Ir, 2.2 Å from the plane (the roomiest site)", "such_places_per_nm2": 3.19, "r²SCAN": {"site_without_the_guest": {"neighbours": "11 Ir at a mean 2.76 Å", "Voronoi_volume_A3": 15.8}, "guest_to_neighbours_A": {"Ir": [2.67, 2.71, 2.71, 2.72, 2.72, 2.77, 2.79, 2.79, 2.79, 2.79, 2.99]}, "guest_Voronoi_volume_A3": 15.9, "largest_move_of_the_host_A": 0.06, "guest_Bader_charge_e": 0.42, "segregation_energy_eV": -0.25}}, {"form": "in place of Ir, 1.7 Å from the plane", "such_places_per_nm2": 3.19, "r²SCAN": {"site_without_the_guest": {"neighbours": "12 Ir at a mean 2.73 Å", "Voronoi_volume_A3": 14.3}, "guest_to_neighbours_A": {"Ir": [2.58, 2.58, 2.64, 2.65, 2.68, 2.71, 2.71, 2.73, 2.73, 2.9, 2.9, 2.91]}, "guest_Voronoi_volume_A3": 14.2, "largest_move_of_the_host_A": 0.05, "guest_Bader_charge_e": 0.39, "segregation_energy_eV": -0.19}}, {"form": "in place of Ir, 3.7 Å from the plane (the tightest site)", "such_places_per_nm2": 3.19, "r²SCAN": {"site_without_the_guest": {"neighbours": "12 Ir at a mean 2.71 Å", "Voronoi_volume_A3": 14.1}, "guest_to_neighbours_A": {"Ir": [2.6, 2.62, 2.62, 2.68, 2.68, 2.73, 2.74, 2.74, 2.76, 2.76, 2.82, 2.82]}, "guest_Voronoi_volume_A3": 14.1, "largest_move_of_the_host_A": 0.05, "guest_Bader_charge_e": 0.37, "segregation_energy_eV": -0.08}}], "lowest_form": {"segregation_energy_eV": {"r²SCAN": -0.46, "PBEsol": -0.49, "RPBE": -0.44}, "agreement": "The methods agree on the sign. In r²SCAN, PBEsol and RPBE the boundary binds the guest. They span 0.05 eV, or 10% of the largest."}, "cohesion": {"method": "The cell is parted at the weakest cut that was found for the clean boundary (others may be as weak) by 13 Å of vacuum, with a dipole correction, and relaxed. The change in the work of separation is the guest's energy on the faces less that in its lowest form at the boundary (Rice and Wang's measure), so a positive one strengthens it and a negative one embrittles it. This is ideal brittle parting, with no plasticity, and it matters only as far as the guest gathers there. r²SCAN relaxed 3 of the potential's forms on the faces.", "lab_check": "This sort passed its lab check, of the sign of a guest's effect on cohesion in metals. Most of those measurements are loose, and the size of the change is unchecked.", "doubts": ["Some of these results are doubtful; see the notes after them."], "with_the_guest_in_its_lowest_form_on_or_just_under_either_face": {"form": "added, 0.4 Å beneath the outermost plane of a face, though open to the vacuum", "r²SCAN": {"guest_to_neighbours_A": {"Ir": [2.51, 2.51, 2.61, 2.61, 2.93]}, "largest_move_of_the_host_A": 0.05, "guest_Bader_charge_e": 0.3, "change_in_work_function_eV": -0.12, "segregation_energy_eV": -0.89}, "change_in_work_of_separation_eV_per_guest": {"r²SCAN": -0.43, "PBEsol": -0.47, "RPBE": -0.47}, "at_this_coverage": {"r²SCAN": {"J_m2": -0.05, "percent_of_the_clean_work": -1.2}}, "agreement": "The methods agree on the sign. In r²SCAN, PBEsol and RPBE it lowers the work of separation of the boundary. They span 0.04 eV, or 9% of the largest."}, "with_the_guest_left_where_that_cut_finds_it": {"form": "in place of Ir, in the outermost plane of a face", "r²SCAN": {"site_without_the_guest": {"neighbours": "8 Ir at a mean 2.71 Å"}, "guest_to_neighbours_A": {"Ir": [2.57, 2.57, 2.78, 2.78, 2.78, 2.78, 2.8, 2.8]}, "largest_move_of_the_host_A": 0.06, "guest_Bader_charge_e": 0.28, "change_in_work_function_eV": -0.07, "segregation_energy_eV": -0.77}, "change_in_work_of_separation_eV_per_guest": {"r²SCAN": -0.31, "PBEsol": -0.36, "RPBE": -0.35}, "at_this_coverage": {"r²SCAN": {"J_m2": -0.04, "percent_of_the_clean_work": -0.8}}, "agreement": "The methods agree on the sign. In r²SCAN, PBEsol and RPBE it lowers the work of this parting, which isn't the easiest. They span 0.05 eV, or 14% of the largest."}, "notes_on_the_results": {"doubts": ["The parted cell's thin grains or its second boundary changed as it relaxed. "]}}, "structure": {"about": "The lowest form at the boundary, relaxed in r²SCAN, in Å, from the guest outwards. The boundary is normal to z.", "cell": [[10.875, 0.0, 0.0], [5.438, 11.535, 0.0], [0.0, 0.0, 23.283]], "atoms": "Cu 0.00 0.00 0.00; Ir -1.36 0.67 -2.08; Ir 1.36 0.67 -2.08; Ir 1.34 -0.24 2.18; Ir -1.35 -0.24 2.18; Ir -1.36 -2.33 0.30; Ir 1.36 -2.33 0.30; Ir 2.76 -0.01 0.01; Ir -2.76 -0.01 0.01; Ir -1.36 2.24 1.20; Ir 1.36 2.24 1.20; Ir 0.00 2.78 -0.95; Ir -1.35 -1.97 -2.67; Ir 1.36 -1.97 -2.67; Ir 0.00 1.68 3.44; Ir 2.72 2.77 -0.95; Ir -2.72 2.78 -0.95; Ir 0.00 -3.90 -1.36; Ir 0.00 -0.12 -4.20; Ir -1.36 -2.79 2.90; Ir 1.36 -2.79 2.90; Ir 0.00 2.49 -3.49; Ir 0.00 -0.91 4.38; Ir -4.07 0.67 -2.12; Ir 4.07 0.67 -2.12; Ir 4.08 -0.23 2.23; Ir -4.08 -0.23 2.23; Ir -4.07 -2.31 0.28; Ir 4.08 -2.31 0.28; Ir 2.71 1.69 3.45; Ir -2.72 1.69 3.45; Ir 0.00 -4.56 1.30; Ir -4.07 2.23 1.21; Ir 4.08 2.23 1.21; Ir 0.00 4.27 2.39; Ir -2.72 -3.91 -1.36; Ir 2.72 -3.91 -1.36; Ir 2.71 -0.12 -4.22; Ir -2.71 -0.12 -4.22; Ir 1.36 4.90 0.07; Ir 2.72 2.50 -3.50; Ir -2.72 2.50 -3.50; Ir -1.36 4.90 0.07; Ir 2.71 -0.91 4.38; Ir -2.71 -0.91 4.38; Ir -4.08 -1.98 -2.69; Ir 4.08 -1.98 -2.69; Ir -5.44 -0.01 0.01; Ir -2.72 -4.57 1.31; Ir 2.72 -4.57 1.31; Ir 0.00 5.06 -2.30; Ir -2.72 4.28 2.39; Ir 2.72 4.28 2.39; Ir 0.00 -2.63 -4.99; Ir -4.08 -2.79 2.89; Ir 4.08 -2.79 2.89; Ir 1.36 1.02 5.71; Ir -1.36 1.02 5.71; Ir 1.36 -4.56 -3.61; Ir -1.36 -4.56 -3.61; Ir 1.36 3.62 4.71; Ir -1.36 3.62 4.71; Ir 1.36 1.82 -5.67; Ir -1.36 1.82 -5.67; Ir 0.00 -3.44 5.13; Ir 5.44 2.78 -0.95; Ir -2.72 5.06 -2.30; Ir 2.72 5.06 -2.30; Ir -2.72 -2.64 -4.99; Ir 2.72 -2.64 -4.99; Ir 4.08 4.90 0.08; Ir -1.36 4.45 -4.64; Ir 1.36 4.45 -4.64; Ir -1.36 -5.35 3.68; Ir 1.36 -5.35 3.68; Ir 5.44 1.69 3.46; Ir -1.36 -0.71 -6.50; Ir 1.36 -0.71 -6.50; Ir -2.72 -3.44 5.13; Ir 2.72 -3.44 5.13; Ir -5.44 -3.91 -1.36; Ir -5.44 -0.12 -4.23; Ir 5.44 2.50 -3.50; Ir 1.36 -1.51 6.64; Ir -1.36 -1.51 6.64; Ir -5.44 -0.92 4.40; Ir 4.08 1.02 5.71; Ir -4.08 1.02 5.71; Ir -4.08 -4.56 -3.61; Ir 4.08 3.62 4.71; Ir 4.08 1.82 -5.67; Ir -4.08 1.82 -5.67; Ir -5.44 -4.59 1.32; Ir 5.44 4.27 2.39; Ir 0.00 2.94 6.99; Ir 4.07 4.45 -4.64; Ir -4.08 -5.34 3.69; Ir -4.07 -0.71 -6.50; Ir 4.08 -0.71 -6.50; Ir 5.44 5.06 -2.29; Ir -5.44 -2.64 -4.99; Ir 0.00 -5.17 -5.92; Ir 0.00 3.77 -6.93; Ir 4.07 -1.51 6.63; Ir -4.07 -1.51 6.63; Ir 0.00 0.42 8.02; Ir 0.00 1.20 -7.95; Ir 1.36 -3.23 -7.24; Ir -1.36 -3.23 -7.24; Ir 2.72 2.94 6.99; Ir -2.72 2.94 6.99; Ir 0.00 5.56 5.97; Ir -5.44 -3.44 5.13; Ir -2.72 -5.17 -5.92; Ir 2.72 -5.17 -5.92; Ir 2.72 3.77 -6.93; Ir -2.72 3.77 -6.93; Ir 6.80 4.90 0.08; Ir 2.72 0.42 8.02; Ir -2.72 0.42 8.02; Ir 2.72 1.20 -7.95; Ir -2.72 1.20 -7.95; Ir -1.36 -4.03 7.41; Ir 1.36 -4.03 7.41; Ir 2.72 5.57 5.97; Ir -2.72 5.57 5.97; Ir 0.00 -1.36 -8.75; Ir -4.08 -3.23 -7.24; Ir -6.80 -4.56 -3.61; Ir 6.80 3.62 4.71; Ir 0.00 -2.17 8.95; Ir 2.71 -1.36 -8.74; Ir -2.72 -1.36 -8.74; Ir 5.44 2.94 6.99; Ir 6.80 4.45 -4.64; Ir -4.08 -4.03 7.41; Ir -6.80 -5.34 3.69; Ir -5.44 -5.16 -5.92; Ir 5.44 3.77 -6.93; Ir 1.36 4.88 8.14; Ir -1.36 4.88 8.14; Ir -2.72 -2.17 8.94; Ir 2.72 -2.17 8.94; Ir 5.44 0.41 8.02; Ir 5.44 1.20 -7.95; Ir 1.36 2.33 9.34; Ir -1.36 2.33 9.34; Ir 5.44 5.56 5.96; Ir -1.36 3.11 -9.25; Ir 1.36 3.11 -9.25; Ir -1.36 5.69 -8.17; Ir 1.36 5.69 -8.17; Ir 0.00 -3.91 -9.41; Ir 4.08 4.88 8.14; Ir 1.36 -0.25 10.27; Ir -1.36 -0.25 10.27; Ir -5.44 -1.35 -8.75; Ir -6.80 -3.23 -7.24; Ir 1.36 0.42 -10.35; Ir -1.36 0.42 -10.35; Ir 4.08 2.33 9.34; Ir -4.08 2.33 9.34; Ir -2.72 -3.91 -9.41; Ir 2.72 -3.91 -9.41; Ir 4.08 3.12 -9.25; Ir 0.00 -4.81 9.53; Ir -5.44 -2.17 8.95; Ir 4.08 5.69 -8.17; Ir -6.80 -4.03 7.41; Ir 2.72 -4.81 9.53; Ir -2.72 -4.81 9.53; Ir 4.08 -0.25 10.27; Ir -4.08 -0.25 10.27; Ir 4.08 0.42 -10.35; Ir -4.08 0.42 -10.35; Ir 0.00 -1.85 -11.35; Ir -5.44 -3.91 -9.41; Ir 0.00 5.16 -10.43; Ir 6.80 4.88 8.14; Ir 1.36 4.62 10.69; Ir -1.36 4.62 10.69; Ir 2.72 -1.85 -11.35; Ir -2.72 -1.85 -11.35; Ir 0.00 2.50 -11.57; Ir 6.80 3.12 -9.25; Ir 2.72 5.16 -10.43; Ir -2.72 5.16 -10.43; Ir -5.44 -4.81 9.53; Ir 6.80 5.69 -8.17; Ir 2.72 2.50 -11.57; Ir -2.72 2.50 -11.57; Ir 4.08 4.62 10.69; Ir 1.36 -4.15 -11.62; Ir -1.36 -4.15 -11.62; Ir -5.44 -1.85 -11.35; Ir 5.44 5.16 -10.43; Ir -4.08 -4.15 -11.62; Ir 5.44 2.50 -11.57; Ir 6.80 4.62 10.69; Ir -6.80 -4.15 -11.62"}, "run_times": ["relaxations with the learned potential PET-MAD, which propose the guest's sites, 3 runs (108 to 200 atoms): 158 to 194 s each on 16 vCPUs (AMD EPYC, Intel Xeon).", "r²SCAN relaxation, 3 runs (108 to 109 atoms): 135 to 273 s each on 8 vCPUs (AMD EPYC).", "r²SCAN single point, with a search for lower electronic states, in the DFT code (108 atoms): 302 s on 16 vCPUs (AMD EPYC).", "r²SCAN single point, with a search for lower electronic states, in the DFT code, 3 runs (108 to 200 atoms): 42 to 125 s each on one H200.", "PBEsol stresses of the perfect crystal, for its lattice, in the DFT code (1 atoms): 5 s on 16 vCPUs (AMD EPYC).", "PBEsol single point, with a search for lower electronic states, in the DFT code, 2 runs (108 atoms): 196 to 259 s each on 8 vCPUs (AMD EPYC).", "RPBE stresses of the perfect crystal, for its lattice, in the DFT code (1 atoms): 5 s on 16 vCPUs (AMD EPYC).", "RPBE single point, with a search for lower electronic states, in the DFT code, 2 runs (108 atoms): 175 to 384 s each on 8 vCPUs (AMD EPYC).", "r²SCAN relaxation, 2 runs (200 atoms): 14 to 30 s each on one H200.", "r²SCAN relaxation, 8 runs (200 atoms): 417 to 1,941 s each on 16 vCPUs (AMD EPYC, Intel Xeon).", "r²SCAN single point, with a search for lower electronic states, in the DFT code, 9 runs (200 to 201 atoms): 78 to 165 s each on one H100.", "PBEsol single point, with a search for lower electronic states, in the DFT code, 5 runs (200 to 201 atoms): 34 to 52 s each on one H100.", "RPBE single point, with a search for lower electronic states, in the DFT code, 5 runs (200 to 201 atoms): 31 to 55 s each on one H100.", "r²SCAN relaxation, 4 runs (200 to 201 atoms): 30 to 33 s each on one H100."]}